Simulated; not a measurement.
{"material": "Pm-3m TiRu(100) on Cmcm CaSO₄(010)", "family": "metals on semiconductors and insulators", "design": {"substrate": "CaSO4", "film": "TiRu", "fit": 1}, "method": "One abrupt interface between two stoichiometric slabs in vacuum, at 0 K, with the film strained to the substrate. Indices are on the axes of each space group's standard setting. Each crystal was relaxed beforehand in r²SCAN+rVV10 in VASP. The learned potential PET-MAD ranked its faces and endings, and with D3 chose the arrangement, and but for magnetic metals and some other magnets set the film's thinning and inner displacements and each slab's far face, which DFT holds as they are. r²SCAN+rVV10 in our DFT code (PAW, 480 eV, dipole correction) relaxed up to 6 Å on each side of the interface, and the same atoms of each slab alone, for up to three pairs of endings. The values are those of the pair with the highest work of separation less the cost of its two cuts, which is the potential's less what the bare slabs gain in DFT. Band edges are those of the unstrained bulk crystals in HSE06, plus any spin–orbit shift from r²SCAN in VASP, lined up by the atoms' potentials in each slab's middle, and followed to the interface along any field there.", "check_against_measurements": {"summary": "The barriers were compared with published measurements on 249 pairs, whatever face was measured and with a pair's two barriers related by its measured gap, and were 0.45 eV off for electrons and 0.53 for holes (root mean square), with the largest misses on wide gaps. Their differences between two substrates under one metal beat predicting none, though for electrons only narrowly without the gaps of over 5 eV, but those between two metals on one substrate didn't: they were 0.44 eV off against 0.38, though 70% of those measured at 0.2 eV or more had the right sign. The works were compared with those of 62 pairs, mostly from liquid drops on ceramics or glass and then raised by 28% (the median by which the solid metals' calculated surface energies exceed their liquids' measured surface tensions), and were 0.76 J/m² too high on average, most of all on nitrides, SiC and diamond, and their differences were worse than predicting none (1.04 against 0.54 J/m²). The dipole is unchecked. Where two metals' barriers were calculated to differ by 0.65 eV or more, the measured difference was typically a third of that, so a ranking of metals is the calculation's, and may not hold in real contacts. The 25 electron barriers that were calculated at 0.6 eV or less, with 1.5 eV or more for holes, were 0.5 eV too low on average. About a fifth of the library was added after this comparison: most of its magnets, ordered alloys and semimetals, every crystal of over 24 atoms, and those with Pr, Nd or a noble gas. Eleven electron barriers with those metals, seven of them Cr's, were then 0.77 eV off, or 0.43 without Cr on BN, which was 2.2 eV too low. Three more were stopped unfinished.", "properties": {"electron barrier": {"bar": "missed, with an error in a change of substrate of 0.63 eV, against a bar of 0.40 and 1.31 for predicting no change", "least_change_taken_as_resolved": "0.65 eV"}, "hole barrier": {"bar": "missed, with an error in a change of substrate of 0.80 eV, against a bar of 0.40 and 1.71 for predicting no change", "least_change_taken_as_resolved": "0.8 eV"}}, "failed": {"a barrier's change between two metals on one substrate": "an error of 0.44 eV, against a bar of 0.40 and 0.38 for predicting no change", "work of separation": "an error in a change of 1.04 J/m², against a bar of 0.45 and 0.54 for predicting no change"}}, "known_limit": "Against measurements of liquid metals on crystals with a gap, this method's works of separation did worse than predicting no change. They are those of ideal, clean faces, and can be many times the measured ones, above all on diamond, SiC and nitrides.", "warnings": ["Nothing tests how far the two crystals would react in time, or whether this interface could be grown. Other faces, endings or oxygen contents can give very different values."], "substrate": {"formula": "CaSO4", "space_group": "Cmcm", "lattice_lengths_A": [6.945, 6.18, 6.971], "face": "(010)", "cells_in_the_ending": 1, "outer_planes_before_relaxing": "O₂, CaS at 0.9 Å, O₂ at 1.2 Å, O₂ at 1.8 Å", "on_the_relaxed_bare_face": "each element's outermost atom lies at a depth of 0.0 Å for O, 0.8 Å for S and 0.9 Å for Ca", "hse06_gap_eV": 8.22, "r2scan_rvv10_gap_without_spin_orbit_coupling_eV": 6.95, "spin_orbit_coupling_included": false, "bare_ionisation_energy_eV": 8.56, "bare_electron_affinity_eV": 0.34}, "film": {"formula": "TiRu", "space_group": "Pm-3m", "lattice_lengths_A": [3.064, 3.064, 3.064], "face": "(100)", "cells_in_the_ending": 1, "outer_planes_before_relaxing": "Ti, Ru at 1.5 Å", "on_the_relaxed_bare_face": "each element's outermost atom lies at a depth of 0.0 Å for Ti and 1.3 Å for Ru", "note": "The lattice lengths are the unstrained crystal's, and the bare levels the strained film's.", "bare_work_function_eV": 3.99}, "fit": "5 cells of TiRu(100) on 1 of CaSO₄(010), with [02-1] along [100], in 48.4 Å² and 112 atoms; the film is strained by +1.8% and +1.4% in the plane and −0.3% along its normal", "values": {"electron_barrier_eV": 1.7, "hole_barrier_eV": 6.51, "work_of_separation_J_per_m2": 0.75, "shortest_distance_across_A": 2.12, "interface_dipole_eV": 1.94}, "standard_errors": {}, "definitions": {"electron_barrier_eV": "The substrate's conduction edge less the Fermi level.", "hole_barrier_eV": "The Fermi level less the substrate's valence edge.", "work_of_separation_J_per_m2": "The energy to part the interface into two relaxed slabs, with the film still strained.", "shortest_distance_across_A": "The shortest distance between an atom of the substrate and one of the film.", "interface_dipole_eV": "How far joining raises the film's levels against the substrate's, from where a common vacuum level puts them."}, "search": ["the learned potential PET-MAD, with D3's dispersion, relaxed 32 placings of 2 pairs of endings, and has a work of separation of 1.41 J/m² for this one", "CaSO₄ ends, before relaxing and in one cell of its face, in O₂, CaS at 0.9 Å, O₂ at 1.2 Å, O₂ at 1.8 Å", "TiRu ends, before relaxing and in one cell of its face, in Ti, Ru at 1.5 Å"], "other_endings": ["in the same DFT with TiRu ending in Ru, Ti at 1.5 Å, which ranks 0.05 J/m² behind: electron barrier 2.96 eV, hole barrier 5.26 eV, dipole +0.63 eV and work of separation 0.70 J/m², with a bare work function of 3.93 eV for TiRu and Ru–O nearest across (its joined cell's furthest atom, of O, moved 0.34 Å)"], "bonding": "shortest distance across 2.12 Å (Ti–O, the film's atom first); contacts within 1.17 times their covalent radii and 0.7 Å of both atoms' shortest: Ti–O 8.3 per nm² at 2.12–2.37 Å, Ti–Ca 2.1 per nm² at 3.75 Å", "structure": {"cell_A": [[6.945, 0.0, 0.0], [0.0, 6.971, 0.0], [0.0, 0.0, 44.8]], "symbols": "O O Ca S O O O O S Ca O O O O Ca S O O O O S Ca O O O O Ca S O O O O S Ca O O O O Ca S O O O O S Ca O O O O Ca S O O O O S Ca O O O O Ca S O O O O S Ca O O Ru Ti Ru Ti Ru Ti Ru Ti Ru Ti Ru Ti Ru Ti Ru Ti Ru Ti Ru Ti Ru Ti Ru Ti Ru Ti Ru Ti Ru Ti Ru Ti Ru Ti Ru Ti Ru Ti Ru Ti", "substrate_atoms": 72, "positions_from_the_learned_potential_A": [[2.24, 1.74, 7.11], [4.7, 1.75, 7.1], [6.94, 1.74, 7.99], [3.47, 1.74, 7.91], [0.01, 4.02, 8.2], [6.95, 6.42, 8.19], [3.48, 2.94, 8.82], [3.48, 0.54, 8.81], [0.0, 5.22, 9.04], [3.47, 5.23, 9.31], [1.19, 5.23, 9.95], [5.75, 5.22, 9.94], [5.76, 1.74, 10.19], [1.19, 1.74, 10.19], [3.47, 1.74, 10.99], [0.0, 1.74, 11.06], [3.47, 4.04, 11.4], [3.47, 6.41, 11.39], [0.0, 2.93, 11.95], [0.0, 0.56, 11.95], [3.47, 5.23, 12.29], [6.94, 5.23, 12.24], [4.66, 5.23, 13.15], [2.28, 5.23, 13.15], [2.28, 1.74, 13.29], [4.66, 1.74, 13.29], [0.0, 1.74, 14.14], [3.47, 1.74, 14.16], [0.0, 4.05, 14.49], [0.0, 6.41, 14.49], [3.47, 2.92, 15.04], [3.47, 0.56, 15.04], [0.0, 5.23, 15.37], [3.47, 5.23, 15.39], [1.19, 5.23, 16.24], [5.76, 5.23, 16.24], [5.76, 1.74, 16.38], [1.19, 1.74, 16.38], [3.47, 1.74, 17.23], [0.0, 1.74, 17.25], [3.47, 4.05, 17.58], [3.47, 6.41, 17.58], [0.0, 2.92, 18.13], [0.0, 0.56, 18.13], [3.47, 5.23, 18.46], [0.0, 5.23, 18.48], [4.66, 5.23, 19.33], [2.28, 5.23, 19.33], [2.28, 1.74, 19.47], [4.66, 1.74, 19.47], [6.94, 1.74, 20.17], [3.47, 1.75, 20.34], [6.93, 4.03, 20.77], [0.02, 6.43, 20.76], [3.48, 2.92, 21.26], [3.47, 0.58, 21.26], [0.0, 5.23, 21.62], [3.47, 5.23, 21.44], [1.19, 5.21, 22.51], [5.76, 5.25, 22.51], [5.8, 1.46, 23.4], [1.18, 2.05, 23.45], [3.49, 1.75, 23.46], [0.0, 1.75, 24.26], [3.66, 4.05, 23.7], [3.29, 6.43, 23.71], [6.64, 2.93, 25.14], [0.27, 0.57, 25.15], [3.47, 5.24, 24.54], [6.94, 5.24, 24.63], [4.69, 5.43, 25.39], [2.26, 5.04, 25.39], [0.0, 5.23, 37.7], [0.69, 0.35, 36.49], [0.0, 5.23, 34.84], [0.69, 0.35, 33.39], [6.94, 5.23, 31.78], [0.69, 0.35, 30.34], [6.94, 5.23, 28.66], [0.72, 0.43, 27.28], [1.39, 2.44, 37.7], [2.08, 4.53, 36.49], [1.39, 2.44, 34.84], [2.08, 4.53, 33.39], [1.38, 2.44, 31.8], [2.08, 4.53, 30.37], [1.37, 2.43, 28.73], [2.1, 4.51, 27.39], [4.17, 3.84, 37.7], [4.86, 5.92, 36.49], [4.17, 3.84, 34.84], [4.86, 5.93, 33.39], [4.17, 3.84, 31.81], [4.86, 5.93, 30.37], [4.17, 3.83, 28.75], [4.83, 5.95, 27.4], [5.56, 1.05, 37.7], [6.25, 3.14, 36.49], [5.56, 1.05, 34.84], [6.25, 3.14, 33.39], [5.56, 1.05, 31.8], [6.25, 3.14, 30.34], [5.56, 1.05, 28.73], [6.21, 3.06, 27.27], [2.78, 6.62, 37.7], [3.47, 1.74, 36.49], [2.78, 6.62, 34.84], [3.47, 1.74, 33.39], [2.78, 6.62, 31.81], [3.47, 1.74, 30.37], [2.77, 6.63, 28.75], [3.46, 1.74, 27.43]], "relaxed_positions_A": [[2.24, 1.74, 7.11], [4.7, 1.75, 7.1], [6.94, 1.74, 7.99], [3.47, 1.74, 7.91], [0.01, 4.02, 8.2], [6.95, 6.42, 8.19], [3.48, 2.94, 8.82], [3.48, 0.54, 8.81], [0.0, 5.22, 9.04], [3.47, 5.23, 9.31], [1.19, 5.23, 9.95], [5.75, 5.22, 9.94], [5.76, 1.74, 10.19], [1.19, 1.74, 10.19], [3.47, 1.74, 10.99], [0.0, 1.74, 11.06], [3.47, 4.04, 11.4], [3.47, 6.41, 11.39], [0.0, 2.93, 11.95], [0.0, 0.56, 11.95], [3.47, 5.23, 12.29], [6.94, 5.23, 12.24], [4.66, 5.23, 13.15], [2.28, 5.23, 13.15], [2.28, 1.74, 13.29], [4.66, 1.74, 13.29], [0.0, 1.74, 14.14], [3.47, 1.74, 14.16], [0.0, 4.05, 14.49], [0.0, 6.41, 14.49], [3.47, 2.92, 15.04], [3.47, 0.56, 15.04], [0.0, 5.23, 15.37], [3.47, 5.23, 15.39], [1.19, 5.23, 16.24], [5.76, 5.23, 16.24], [5.76, 1.74, 16.38], [1.19, 1.74, 16.38], [3.47, 1.74, 17.23], [0.0, 1.74, 17.25], [3.47, 4.05, 17.58], [3.47, 6.41, 17.58], [0.0, 2.92, 18.13], [0.0, 0.56, 18.13], [3.47, 5.23, 18.46], [0.0, 5.23, 18.48], [4.66, 5.23, 19.33], [2.28, 5.23, 19.33], [2.28, 1.74, 19.47], [4.66, 1.74, 19.47], [6.95, 1.74, 20.36], [3.47, 1.74, 20.35], [6.91, 4.04, 20.64], [0.04, 6.42, 20.64], [3.48, 2.92, 21.23], [3.47, 0.56, 21.24], [-0.0, 5.23, 21.52], [3.47, 5.23, 21.5], [1.19, 5.19, 22.39], [5.76, 5.27, 22.39], [5.78, 1.49, 23.02], [1.16, 2.0, 23.02], [3.47, 1.74, 23.64], [-0.0, 1.74, 23.91], [3.64, 4.05, 23.6], [3.3, 6.4, 23.6], [6.66, 2.92, 24.78], [0.28, 0.57, 24.78], [3.47, 5.23, 24.47], [6.95, 5.23, 24.57], [4.69, 5.42, 25.29], [2.25, 5.04, 25.28], [0.0, 5.23, 37.61], [0.69, 0.35, 36.4], [0.0, 5.23, 34.75], [0.69, 0.35, 33.3], [6.94, 5.23, 31.71], [0.69, 0.34, 30.25], [6.94, 5.23, 28.62], [0.66, 0.52, 27.12], [1.39, 2.44, 37.61], [2.08, 4.53, 36.4], [1.39, 2.44, 34.75], [2.08, 4.53, 33.3], [1.38, 2.44, 31.71], [2.08, 4.54, 30.3], [1.37, 2.46, 28.64], [2.08, 4.53, 27.34], [4.17, 3.84, 37.61], [4.86, 5.92, 36.4], [4.17, 3.84, 34.75], [4.86, 5.93, 33.3], [4.17, 3.84, 31.73], [4.86, 5.92, 30.3], [4.15, 3.85, 28.68], [4.86, 5.93, 27.34], [5.56, 1.05, 37.61], [6.25, 3.14, 36.4], [5.56, 1.05, 34.75], [6.25, 3.14, 33.3], [5.56, 1.05, 31.71], [6.25, 3.15, 30.25], [5.58, 1.03, 28.64], [6.28, 2.97, 27.12], [2.78, 6.62, 37.61], [3.47, 1.74, 36.4], [2.78, 6.62, 34.75], [3.47, 1.74, 33.3], [2.77, 6.62, 31.73], [3.47, 1.74, 30.28], [2.79, 6.61, 28.68], [3.47, 1.74, 27.39]], "largest_force_eV_per_A": 0.137}, "run_times": ["structure search with the learned potential PET-MAD and D3 (112 atoms): 267 s on 16 vCPUs (Intel Xeon).", "r²SCAN+rVV10 potentials and edges of a bulk crystal in our DFT code (12 atoms): 5 s on 16 vCPUs (AMD EPYC).", "HSE06 band edges of a bulk crystal in our DFT code (12 atoms): 8 s on 16 vCPUs (AMD EPYC).", "r²SCAN+rVV10 relaxation of a slab in our DFT code, 6 runs (40 to 112 atoms): 17 to 576 s each on 16 vCPUs (AMD EPYC, Intel Xeon).", "r²SCAN+rVV10 single point of a slab in our DFT code, 5 runs (40 to 112 atoms): 23 to 427 s each on 16 vCPUs (AMD EPYC, Intel Xeon)."]}